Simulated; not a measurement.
{"formula": "CaYPt2", "space_group": "Pmn2_1", "property": "Bader charges", "method": {"name": "r²SCAN, with Bader's analysis of the density", "program": "our DFT code", "known_error": "In our tests on over 100 crystals, our DFT code's and VASP's mean charges of an element differed by 0.01 e in the median, and by about 0.3 e at most, in perchlorates, where our DFT code's match a calculation with all the electrons."}, "notes": ["A Bader charge is not an oxidation state: in a salt it's usually smaller, and in an alloy it also counts how the atoms share the space.", "Our own script averages the atoms' charges, and gives any maximum of the density on a bond between two like atoms of a non-metal or metalloid to those atoms.", "Electrons between the atoms, as in an electride, count as an atom's unless the density has a maximum there.", "The values leave out spin–orbit coupling."], "caution": "The crystal's structure or ground state is in some doubt; see the notes after the results.", "structure": {"cell": {"a": 4.367, "b": 7.297, "c": 5.66}, "sites": [["Ca", "2a", 0, 0.0668, 0], ["Y", "2a", 0, 0.5706, 0.231], ["Pt", "2a", 0, 0.2264, 0.5109], ["Pt", "2a", 0, 0.6946, 0.7153]], "relaxed_in": "r²SCAN", "starting_structure": "a guess, made by putting other elements into another crystal's structure, and relaxing or resizing it with learned potentials"}, "values": {"mean_charges_e": {"Ca": 1.38, "Y": 1.76, "Pt": -1.57}, "mean_basin_volumes_Å3": {"Ca": 13.8, "Y": 15.2, "Pt": 30.6}}, "ground_state": {"method": "r²SCAN", "program": "our DFT code", "energy_above_hull_meV_per_atom": 0, "magnetic_order": "none"}, "notes_on_the_results": {"notes": ["The remaining notes are on the crystal's structure and ground state.", "Learned potentials relaxed some other structures of this formula and put them higher, and DFT didn't calculate them, so one may still be lower."]}, "run_times": {"this_property": ["Our DFT code, r²SCAN single point with Bader charges (8 atoms, 480 k-points): 48 s on 4 vCPUs (AMD EPYC)."]}}